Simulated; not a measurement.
{"formula": "PaCmO4", "space_group": "R-3m", "property": "magnetic ground state among collinear orders", "method": {"name": "r²SCAN", "program": "dft", "known_error": "On compounds of Ce, Yb and the actinides in our tests, it told rightly whether a magnet has a net moment or is an antiferromagnet in 29 of 41, and gave moments to 30 of 43 that have no magnetic order."}, "notes": ["The moments are spins alone, and a site's is that within a sphere whose radius is about 0.4 of its atom's shortest bond.", "The values with spin–orbit coupling rest on a further run, with no atom moved and the spins started along c. All the others leave it out.", "Nearly all the compounds of Cm from which the hull is built are copies of like elements' compounds, so a missing competing phase is likelier than usual.", "Few compounds of Pa have been made, so a missing competing phase is likelier than usual.", "The gap in r²SCAN is typically 20 to 30% too narrow, by our tests.", "With spin–orbit coupling a gap in r²SCAN is usually too narrow, so it needn't be nearer the real one than the gap without."], "caution": "Some of these results are doubtful; see the notes after them.", "values": {"magnetic_order": "antiferromagnetic", "kind_of_order_is_decided_in_this_method": true, "net_moment_μB_per_formula_unit": 0.0, "site_moments_μB": {"Cm": [6.47, -6.47]}, "with_spin_orbit": {"sizes_of_spin_moments_μB": {"Cm": 6.29}}, "without_it_on_the_same_k_points": {"sizes_of_spin_moments_μB": {"Cm": 6.47}}, "list_of_orders": [{"order": "spins opposed in 2/3 of the Cm–Cm pairs at 3.90 Å, 1/3 at 6.61 Å and 2/3 at 6.75 Å", "energy_meV_per_magnetic_atom": -10.0}, {"order": "the ground state's order (spins opposed in 2/3 of the Cm–Cm pairs at 3.90 Å, 2/3 at 6.61 Å and 1/3 at 6.75 Å)", "energy_meV_per_magnetic_atom": -10.0}, {"order": "spins opposed in 2/3 of the Cm–Cm pairs at 3.90 Å, 2/3 at 6.61 Å and 2/3 at 6.75 Å", "energy_meV_per_magnetic_atom": -10.0}, {"order": "spins opposed in 2/3 of the Cm–Cm pairs at 3.90 Å, 1/3 at 6.61 Å and 1/3 at 6.75 Å", "energy_meV_per_magnetic_atom": -10.0}, {"order": "parallel spins", "energy_meV_per_magnetic_atom": 0}]}, "structure": {"cell": {"a": 3.895, "c": 18.668}, "sites": [["Pa", "3a", 0, 0, 0], ["Cm", "3b", 0, 0, 0.5], ["O", "6c", 0, 0, 0.1166], ["O", "6c", 0, 0, 0.3672]], "relaxed_in": "r²SCAN", "starting_structure": "a guess, made by putting other elements into another crystal's structure, with its cell estimated from like compounds, by learned potentials and a fit to DFT's volumes"}, "ground_state": {"method": "r²SCAN", "program": "dft", "energy_above_hull_meV_per_atom": 0}, "notes_on_the_results": {"notes": ["By their coarse meshes of k-points, the list's energies can be several meV off.", "Spins are opposed in 2/3 of the Cm–Cm pairs at 3.90 Å.", "This is the lowest state found from six collinear starts. The list's distances and energies, per Cm, are from rougher runs with fewer k-points, on the structure relaxed from parallel spins. With the two compared states relaxed and with the full k-points, this state lies 10.1 meV per Cm below parallel spins. The order that is lowest in the list ends 0.1 meV per Cm above this one. The list leaves out further states, from −0.6 up."]}}